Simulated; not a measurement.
{"material": "R-3 MgPdF₆(01-12) on Ibam SiS₂(100)", "family": "junctions of semiconductors and insulators", "design": {"substrate": "SiS2", "film": "MgPdF6", "fit": 1}, "method": "One abrupt interface between two stoichiometric slabs in vacuum, at 0 K, with the film strained to the substrate. Indices are on the axes of each space group's standard setting. Each crystal was relaxed beforehand in r²SCAN+rVV10 in VASP. The learned potential PET-MAD ranked its faces and endings, and with D3 chose the arrangement, and but for magnetic metals and some other magnets set the film's thinning and inner displacements and each slab's far face, which DFT holds as they are. r²SCAN+rVV10 in our DFT code (PAW, 480 eV, dipole correction) relaxed up to 6 Å on each side of the interface, and the same atoms of each slab alone, for up to three pairs of endings. The values are those of the pair with the highest work of separation less the cost of its two cuts, which is the potential's less what the bare slabs gain in DFT. Band edges are those of the unstrained bulk crystals in HSE06, plus any spin–orbit shift from r²SCAN in VASP, lined up by the atoms' potentials in each slab's middle, and followed to the interface along any field there.", "check_against_measurements": {"summary": "The valence offsets were compared with published measurements on 103 pairs, whatever face was measured, and the conduction offsets on 40, many of them derived from measured gaps. They were 0.91 and 0.93 eV off (root mean square). Half of the valence offsets were within 0.38 eV, but 19 missed by over 1 eV, and the worst by 3.9 eV. Sorted afterwards, those with a face that is said to be made neutral by a partly filled plane, or with a warning of a field, did no better than predicting no change, and those with a gap of over 6 eV were about 1.2 eV off. The work and the dipole are unchecked. About a fifth of the library was added after this comparison: most of its magnets, ordered alloys and semimetals, every crystal of over 24 atoms, and those with Pr, Nd or a noble gas.", "properties": {"valence offset": {"bar": "missed, with a mean error in a change of 0.92 eV, against a bar of 0.35 and 1.76 for predicting no change", "least_change_taken_as_resolved": "0.95 eV"}, "conduction offset": {"bar": "missed, with a mean error in a change of 0.70 eV, against a bar of 0.35 and 1.42 for predicting no change", "least_change_taken_as_resolved": "0.95 eV"}}}, "known_limit": "Our DFT code often warns that a k-mesh, which is shifted off Γ, lacks the crystal's symmetry. For 107 bulk crystals with that warning, the HSE06 gaps were within 0.1 eV of VASP's. Its effect on the slabs is untested.", "warnings": ["Nothing tests how far the two crystals would react in time, or whether this interface could be grown. Other faces, endings or oxygen contents can give very different values."], "caution": "Some of these results are doubtful; see the notes after them.", "substrate": {"formula": "SiS2", "space_group": "Ibam", "lattice_lengths_A": [5.58, 9.494, 5.525], "face": "(100)", "cells_in_the_ending": 1, "outer_planes_before_relaxing": "S₂, Si₂ at 1.2 Å, S₂ at 2.3 Å, S₂ at 2.8 Å", "on_the_relaxed_bare_face": "each element's outermost atom lies at a depth of 0.0 Å for S and 1.2 Å for Si", "hse06_gap_eV": 3.88, "r2scan_rvv10_gap_without_spin_orbit_coupling_eV": 3.13, "spin_orbit_coupling_included": false, "bare_ionisation_energy_eV": 6.87, "bare_electron_affinity_eV": 3.0}, "film": {"formula": "MgPdF6", "space_group": "R-3", "lattice_lengths_A": [4.859, 4.859, 13.521], "face": "(01-12)", "cells_in_the_ending": 1, "outer_planes_before_relaxing": "F, F₂ at 1.2 Å, MgPd at 1.8 Å, F₂ at 2.3 Å (the cut goes through a plane of F₂, and leaves it partly filled, with F)", "on_the_relaxed_bare_face": "each element's outermost atom lies at a depth of 0.0 Å for F, 1.7 Å for Pd and 1.9 Å for Mg", "note": "The lattice lengths are the unstrained crystal's, and the bare levels the strained film's.", "hse06_gap_eV": 4.24, "r2scan_rvv10_gap_without_spin_orbit_coupling_eV": 2.47, "spin_orbit_coupling_included": true, "bare_ionisation_energy_eV": 10.93, "bare_electron_affinity_eV": 6.69}, "fit": "2 cells of MgPdF₆(01-12) on 1 of SiS₂(100), with [01-1-1] along [001], in 52.4 Å² and 138 atoms; the film is strained by +4.1% and −2.3% in the plane and −0.2% along its normal", "values": {"valence_offset_eV": -3.1, "conduction_offset_eV": -2.74, "work_of_separation_J_per_m2": 0.19, "shortest_distance_across_A": 2.9, "interface_dipole_eV": 0.96, "alignment": "staggered (type II), with the lower conduction edge in MgPdF₆ and the higher valence edge in SiS₂"}, "standard_errors": {}, "definitions": {"valence_offset_eV": "The film's valence edge less the substrate's.", "conduction_offset_eV": "The film's conduction edge less the substrate's.", "work_of_separation_J_per_m2": "The energy to part the interface into two relaxed slabs, with the film still strained.", "shortest_distance_across_A": "The shortest distance between an atom of the substrate and one of the film.", "interface_dipole_eV": "How far joining raises the film's levels against the substrate's, from where a common vacuum level puts them."}, "search": ["the learned potential PET-MAD, with D3's dispersion, relaxed 32 placings, and has a work of separation of 0.33 J/m² for this one", "SiS₂ ends, before relaxing and in one cell of its face, in S₂, Si₂ at 1.2 Å, S₂ at 2.3 Å, S₂ at 2.8 Å", "MgPdF₆ ends, before relaxing and in one cell of its face, in F, F₂ at 1.2 Å, MgPd at 1.8 Å, F₂ at 2.3 Å (the cut goes through a plane of F₂, and leaves it partly filled, with F)"], "other_endings": [], "bonding": "shortest distance across 2.90 Å (F–S, the film's atom first); contacts within 1.17 times their covalent radii and 0.7 Å of both atoms' shortest: none", "structure": {"cell_A": [[5.525, 0.0, 0.0], [0.0, 9.494, 0.0], [0.0, 0.0, 56.0]], "symbols": "S S Si Si S S S S Si Si S S S S Si Si S S S S Si Si S S S S Si Si S S S S Si Si S S S S Si Si S S F F F Mg Pd F F F F F F Mg Pd F F F F F F Mg Pd F F F F F F Mg Pd F F F F F F Mg Pd F F F F F F Mg Pd F F F F F F Mg Pd F F F F F F Mg Pd F F F F F F Mg Pd F F F F F F Mg Pd F F F F F F Mg Pd F F F F F F Mg Pd F F F", "substrate_atoms": 42, "positions_from_the_learned_potential_A": [[2.78, 8.35, 6.89], [0.02, 1.13, 6.9], [1.4, 9.48, 8.05], [4.16, 9.48, 8.05], [2.78, 1.13, 9.21], [0.02, 8.33, 9.2], [0.01, 3.62, 9.75], [2.77, 5.87, 9.76], [4.15, 4.74, 10.93], [1.39, 4.74, 10.93], [0.01, 5.87, 12.1], [2.77, 3.61, 12.09], [2.76, 8.37, 12.56], [-0.0, 1.13, 12.56], [1.38, 0.0, 13.72], [4.14, 0.0, 13.72], [2.76, 1.13, 14.89], [-0.0, 8.37, 14.89], [-0.0, 3.62, 15.35], [2.76, 5.88, 15.35], [4.14, 4.75, 16.51], [1.38, 4.75, 16.51], [-0.0, 5.88, 17.68], [2.76, 3.62, 17.68], [2.76, 8.37, 18.14], [-0.0, 1.13, 18.14], [1.38, 0.0, 19.3], [4.14, 0.0, 19.3], [2.76, 1.13, 20.47], [-0.0, 8.37, 20.47], [5.52, 3.68, 20.98], [2.76, 5.94, 20.97], [4.14, 4.81, 22.15], [1.38, 4.82, 22.15], [5.52, 5.94, 23.31], [2.76, 3.69, 23.31], [2.76, 7.97, 24.35], [5.52, 0.68, 23.76], [1.4, 9.4, 25.18], [4.13, 9.39, 25.18], [2.77, 1.35, 25.87], [5.52, 8.62, 26.59], [2.37, 4.54, 49.11], [3.27, 1.99, 47.91], [0.53, 1.34, 47.93], [4.92, 2.77, 47.19], [2.18, 0.48, 47.4], [3.84, 4.39, 46.88], [1.09, 3.73, 46.9], [1.98, 1.19, 45.57], [4.76, 2.04, 45.42], [0.05, 4.34, 44.26], [2.88, 3.62, 44.24], [1.78, 0.47, 43.73], [4.54, 2.83, 43.69], [0.69, 2.05, 43.17], [3.52, 1.29, 43.16], [4.31, 3.56, 41.94], [1.57, 4.47, 41.88], [2.36, 1.99, 40.66], [5.19, 1.24, 40.66], [4.1, 2.83, 40.13], [1.33, 0.46, 40.13], [3.0, 4.42, 39.6], [0.31, 3.67, 39.59], [1.1, 1.18, 38.37], [3.88, 2.1, 38.32], [4.67, 4.37, 37.1], [1.98, 3.61, 37.09], [0.88, 0.46, 36.56], [3.65, 2.83, 36.56], [5.31, 2.05, 36.04], [2.62, 1.29, 36.03], [3.41, 3.56, 34.81], [0.67, 4.47, 34.75], [1.46, 1.99, 33.53], [4.29, 1.24, 33.53], [3.2, 2.82, 32.98], [0.44, 0.46, 33.0], [2.1, 4.41, 32.45], [4.93, 3.7, 32.43], [0.22, 1.21, 31.25], [3.01, 2.07, 31.13], [3.87, 4.3, 29.87], [1.11, 3.62, 29.88], [0.04, 0.5, 29.48], [2.78, 2.82, 29.34], [4.42, 1.96, 28.75], [1.68, 1.33, 28.77], [2.56, 3.6, 27.65], [2.37, 9.29, 49.11], [3.27, 6.74, 47.91], [0.53, 6.09, 47.93], [4.92, 7.52, 47.19], [2.18, 5.23, 47.4], [3.84, 9.14, 46.88], [1.09, 8.48, 46.9], [1.98, 5.93, 45.57], [4.76, 6.79, 45.42], [0.05, 9.09, 44.26], [2.88, 8.37, 44.24], [1.78, 5.22, 43.73], [4.54, 7.57, 43.69], [0.69, 6.8, 43.17], [3.52, 6.04, 43.16], [4.31, 8.3, 41.94], [1.57, 9.22, 41.88], [2.36, 6.74, 40.66], [5.19, 5.98, 40.66], [4.1, 7.58, 40.13], [1.33, 5.2, 40.13], [3.0, 9.17, 39.6], [0.31, 8.41, 39.59], [1.1, 5.93, 38.37], [3.88, 6.85, 38.32], [4.67, 9.11, 37.1], [1.98, 8.36, 37.09], [0.88, 5.2, 36.56], [3.65, 7.58, 36.56], [5.31, 6.8, 36.04], [2.62, 6.04, 36.03], [3.41, 8.3, 34.81], [0.67, 9.22, 34.75], [1.46, 6.74, 33.53], [4.29, 5.98, 33.53], [3.2, 7.57, 32.98], [0.44, 5.21, 33.01], [2.1, 9.15, 32.44], [4.92, 8.44, 32.42], [0.22, 6.02, 31.29], [2.97, 6.84, 31.11], [3.89, 9.02, 29.76], [1.13, 8.37, 29.75], [0.05, 5.24, 29.58], [2.8, 7.51, 29.3], [4.45, 6.63, 28.77], [1.67, 6.02, 28.78], [2.68, 8.15, 27.52]], "relaxed_positions_A": [[2.78, 8.35, 6.89], [0.02, 1.13, 6.9], [1.4, 9.48, 8.05], [4.16, 9.48, 8.05], [2.78, 1.13, 9.21], [0.02, 8.33, 9.2], [0.01, 3.62, 9.75], [2.77, 5.87, 9.76], [4.15, 4.74, 10.93], [1.39, 4.74, 10.93], [0.01, 5.87, 12.1], [2.77, 3.61, 12.09], [2.76, 8.37, 12.56], [0.0, 1.13, 12.56], [1.38, 0.0, 13.72], [4.14, 0.0, 13.72], [2.76, 1.13, 14.89], [0.0, 8.37, 14.89], [0.0, 3.62, 15.35], [2.76, 5.88, 15.35], [4.14, 4.75, 16.51], [1.38, 4.75, 16.51], [0.0, 5.88, 17.68], [2.76, 3.62, 17.68], [2.76, 8.37, 18.14], [0.0, 1.13, 18.14], [1.38, 0.0, 19.3], [4.14, 0.0, 19.3], [2.76, 1.13, 20.47], [0.0, 8.37, 20.47], [5.52, 3.7, 20.96], [2.76, 5.98, 20.96], [4.14, 4.84, 22.12], [1.38, 4.84, 22.12], [5.52, 5.95, 23.31], [2.76, 3.7, 23.28], [2.75, 7.97, 24.36], [5.52, 0.66, 23.71], [1.39, 9.41, 25.15], [4.12, 9.41, 25.14], [2.76, 1.37, 25.85], [5.51, 8.69, 26.6], [2.37, 4.52, 49.1], [3.27, 1.97, 47.89], [0.53, 1.32, 47.91], [4.92, 2.75, 47.17], [2.18, 0.47, 47.38], [3.84, 4.38, 46.86], [1.09, 3.71, 46.88], [1.98, 1.17, 45.55], [4.76, 2.02, 45.4], [0.05, 4.32, 44.24], [2.88, 3.6, 44.22], [1.78, 0.45, 43.72], [4.54, 2.81, 43.67], [0.69, 2.03, 43.15], [3.52, 1.28, 43.14], [4.31, 3.54, 41.92], [1.57, 4.45, 41.87], [2.36, 1.97, 40.64], [5.19, 1.22, 40.64], [4.09, 2.81, 40.11], [1.33, 0.44, 40.11], [3.0, 4.4, 39.58], [0.31, 3.65, 39.57], [1.1, 1.16, 38.36], [3.88, 2.08, 38.3], [4.67, 4.35, 37.08], [1.98, 3.59, 37.07], [0.88, 0.44, 36.55], [3.65, 2.81, 36.55], [5.31, 2.03, 36.02], [2.62, 1.28, 36.01], [3.41, 3.54, 34.79], [0.67, 4.45, 34.74], [1.46, 1.97, 33.51], [4.29, 1.22, 33.51], [3.2, 2.79, 32.95], [0.44, 0.44, 32.98], [2.1, 4.39, 32.45], [4.94, 3.67, 32.44], [0.22, 1.18, 31.23], [3.01, 2.05, 31.13], [3.88, 4.29, 29.89], [1.12, 3.63, 29.9], [0.04, 0.48, 29.42], [2.78, 2.82, 29.35], [4.42, 1.96, 28.76], [1.68, 1.33, 28.79], [2.57, 3.62, 27.68], [2.37, 9.27, 49.1], [3.27, 6.72, 47.89], [0.53, 6.07, 47.91], [4.92, 7.5, 47.17], [2.18, 5.21, 47.38], [3.84, 9.12, 46.86], [1.09, 8.46, 46.88], [1.98, 5.91, 45.55], [4.76, 6.77, 45.4], [0.05, 9.07, 44.24], [2.88, 8.35, 44.22], [1.78, 5.2, 43.72], [4.54, 7.55, 43.67], [0.69, 6.78, 43.15], [3.52, 6.02, 43.14], [4.31, 8.28, 41.92], [1.57, 9.2, 41.87], [2.36, 6.72, 40.64], [5.19, 5.97, 40.64], [4.09, 7.56, 40.11], [1.33, 5.18, 40.11], [3.0, 9.15, 39.58], [0.31, 8.4, 39.57], [1.1, 5.91, 38.36], [3.88, 6.83, 38.3], [4.67, 9.09, 37.08], [1.98, 8.34, 37.07], [0.88, 5.18, 36.55], [3.65, 7.56, 36.55], [5.31, 6.78, 36.02], [2.62, 6.02, 36.01], [3.41, 8.28, 34.79], [0.67, 9.2, 34.74], [1.46, 6.72, 33.51], [4.29, 5.97, 33.51], [3.2, 7.55, 32.95], [0.44, 5.19, 33.0], [2.1, 9.13, 32.44], [4.94, 8.41, 32.43], [0.22, 5.98, 31.27], [2.98, 6.83, 31.13], [3.89, 9.02, 29.79], [1.15, 8.38, 29.8], [0.05, 5.22, 29.53], [2.8, 7.51, 29.31], [4.43, 6.62, 28.78], [1.69, 6.02, 28.8], [2.67, 8.17, 27.56]], "largest_force_eV_per_A": 0.011}, "notes_on_the_results": {"warnings": ["MgPdF₆'s bare levels, and so the dipole, are those of its partly filled plane, and may be far from a real surface's. So may the line-up, where the crystals hardly bond."]}, "run_times": ["structure search with the learned potential PET-MAD and D3 (138 atoms): 317 s on 16 vCPUs (Intel Xeon).", "r²SCAN+rVV10 potentials and edges of a bulk crystal in our DFT code, 2 runs (6 to 8 atoms): 4 to 14 s each on 16 vCPUs (AMD EPYC, Intel Xeon).", "HSE06 band edges of a bulk crystal in our DFT code, 2 runs (6 to 8 atoms): 7 to 21 s each on 16 vCPUs (AMD EPYC, Intel Xeon).", "r²SCAN+rVV10 relaxation of a slab in our DFT code, 3 runs (42 to 138 atoms): 55 to 425 s each on 16 vCPUs (AMD EPYC, Intel Xeon).", "r²SCAN+rVV10 single point of a slab in our DFT code, 3 runs (42 to 138 atoms): 16 to 94 s each on 16 vCPUs (AMD EPYC)."]}